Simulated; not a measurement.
{"formula": "Lu2Pd2O7", "space_group": "Fd-3m", "property": "orbital make-up of the electronic states", "method": {"name": "r²SCAN, with Löwdin's projections of the states", "program": "our DFT code", "known_error": "In our tests on 61 crystals, our DFT code and VASP agreed within 0.05 eV on a centre and 1 point on a share nine times in ten, but another choice of orbitals often changes a share by 10 to 60% of itself, and typically moves a centre by 0.1 eV, or by 0.3 for an early metal's d and 0.7 for a metal's p."}, "notes": ["Our DFT code projects the states on free atoms' orbitals, made orthogonal by Löwdin's method, and our own script averages over energy, so counts and shares are approximate.", "A shell's centre is the mean energy of the middle 80% of its filled states, over all its element's atoms, and its marks are the means around their 10% and 90% points. Its count includes its share of the bonds, so a formally empty shell has one too.", "What a shell has below the lowest energy that is counted, as in the 2s bands of N, O and F, is left out, so its count can be short.", "Energies are from the valence-band top, and states are counted down to −12 eV. A shell may have gaps between its marks, so its centre is a mean and needn't be a level. Weight in a distant band can pull a mark far out, and the centre too.", "The shares of the highest filled and the lowest empty state are means over any states that are degenerate with them. Those within 0.3 eV can differ, since a flatter band nearby can outweigh that state.", "The rest of the states lies in shells that aren't named, such as most elements' outer s, or in no orbital, as between the atoms. Most metals' empty p shells aren't projected on, so their neighbours' counts and shares take in part of that weight.", "The d shell of Lu is wide enough to take in part of the neighbours' states, so its weight in the filled states can be too high.", "r²SCAN puts Lu's filled 4f levels too high, so their centre is too shallow, and their share of the highest filled states can be too high.", "These states are calculated without spin–orbit coupling, which would split Lu 4f.", "The remaining notes are on the crystal's structure and ground state.", "In our tests on compounds of Rh, Ir, Pd, Pt or Au with oxygen or a halogen, the gap in r²SCAN was typically 30 to 50% narrower than HSE06's, which may itself be too wide."], "values": {"filled_shells": {"Lu 5d": {"electrons_per_atom": 1.1, "centre_eV": -3.23, "lower_mark_eV": -5.6, "upper_mark_eV": -0.9}, "Lu 4f": {"electrons_per_atom": 14.0, "centre_eV": -2.08, "lower_mark_eV": -2.5, "upper_mark_eV": -1.6}, "Pd 4d": {"electrons_per_atom": 7.9, "centre_eV": -3.46, "lower_mark_eV": -6.2, "upper_mark_eV": -0.6}, "O 2p": {"electrons_per_atom": 4.9, "centre_eV": -2.82, "lower_mark_eV": -5.7, "upper_mark_eV": -0.6}}, "shares_within_0.3_eV_of_the_valence_band_top_percent": {"O 2p": 58, "Pd 4d": 35, "Lu 4f": 3, "Lu 5d": 1, "the rest": 3}, "shares_within_0.3_eV_of_the_conduction_band_bottom_percent": {"Pd 4d": 47, "O 2p": 35, "Lu 5d": 7, "the rest": 10}, "shares_of_the_highest_filled_state_percent": {"O 2p": 60, "Pd 4d": 35, "Lu 4f": 3, "the rest": 3}, "shares_of_the_lowest_empty_state_percent": {"Pd 4d": 50, "O 2p": 30, "Lu 5d": 10, "the rest": 11}}, "structure": {"origin_choice": 2, "cell": {"a": 10.034}, "sites": [["Lu", "16c", 0, 0, 0], ["Pd", "16d", 0.5, 0.5, 0.5], ["O", "8a", 0.125, 0.125, 0.125], ["O", "48f", 0.409, 0.125, 0.125]], "relaxed_in": "r²SCAN", "starting_structure": "a guess, made by putting other elements into another crystal's structure, and relaxing or resizing it with learned potentials"}, "ground_state": {"method": "r²SCAN", "program": "our DFT code", "energy_above_hull_meV_per_atom": 0, "magnetic_order": "none"}, "run_times": {"this_property": ["Our DFT code, r²SCAN single point with density of states (22 atoms, 5×5×5 k-mesh, 10×10×10 k-mesh for the density of states): 20 s on 16 vCPUs (Intel Xeon)."]}}